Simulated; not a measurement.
{"formula": "Hg3ZrSe2F6", "space_group": "P-3m1", "property": "orbital make-up of the electronic states", "method": {"name": "r²SCAN, with Löwdin's projections of the states", "program": "our DFT code", "known_error": "In our tests on 61 crystals, our DFT code and VASP agreed within 0.05 eV on a centre and 1 point on a share nine times in ten, but another choice of orbitals often changes a share by 10 to 60% of itself, and typically moves a centre by 0.1 eV, or by 0.3 for an early metal's d and 0.7 for a metal's p."}, "notes": ["Our DFT code projects the states on free atoms' orbitals, made orthogonal by Löwdin's method, and our own script averages over energy, so counts and shares are approximate.", "A shell's centre is the mean energy of the middle 80% of its filled states, over all its element's atoms, and its marks are the means around their 10% and 90% points. Its count includes its share of the bonds, so a formally empty shell has one too.", "What a shell has below the lowest energy that is counted, as in the 2s bands of N, O and F, is left out, so its count can be short.", "Energies are from the valence-band top, and states are counted down to −12 eV, or −17 for Hg 5d. A shell may have gaps between its marks, so its centre is a mean and needn't be a level. Weight in a distant band can pull a mark far out, and the centre too.", "The shares of the highest filled and the lowest empty state are means over any states that are degenerate with them. Those within 0.3 eV can differ, since a flatter band nearby can outweigh that state.", "These states are calculated without spin–orbit coupling, which would split Hg 5d and Se 4p.", "The remaining notes are on the crystal's structure and ground state.", "The gap of a halide in r²SCAN is typically 25 to 35% too narrow, by our tests."], "caution": "Some of these results are doubtful; see the notes after them.", "values": {"filled_shells": {"Hg 5d": {"electrons_per_atom": 9.9, "centre_eV": -4.66, "lower_mark_eV": -5.5, "upper_mark_eV": -3.3}, "Zr 4d": {"electrons_per_atom": 1.5, "centre_eV": -3.33, "lower_mark_eV": -4.4, "upper_mark_eV": -2.2}, "Se 4p": {"electrons_per_atom": 4.6, "centre_eV": -1.12, "lower_mark_eV": -5.1, "upper_mark_eV": -0.2}, "F 2p": {"electrons_per_atom": 5.6, "centre_eV": -2.39, "lower_mark_eV": -3.9, "upper_mark_eV": -1.3}}, "shares_within_0.3_eV_of_the_valence_band_top_percent": {"Se 4p": 75, "F 2p": 9, "Hg 5d": 8, "the rest": 8}, "shares_within_0.3_eV_of_the_conduction_band_bottom_percent": {"Se 4p": 38, "Hg 5d": 6, "F 2p": 2, "the rest": 54}, "shares_of_the_highest_filled_state_percent": {"Se 4p": 77, "Hg 5d": 8, "F 2p": 7, "the rest": 7}, "shares_of_the_lowest_empty_state_percent": {"Se 4p": 38, "Hg 5d": 7, "F 2p": 1, "the rest": 54}}, "structure": {"cell": {"a": 7.31, "c": 5.039}, "sites": [["Hg", "3e", 0.5, 0, 0], ["Zr", "1b", 0, 0, 0.5], ["Se", "2d", "1/3", "2/3", 0.2673], ["F", "6i", 0.1321, 0.8679, 0.7252]], "relaxed_in": "r²SCAN", "starting_structure": "a guess, made by putting other elements into another crystal's structure, and relaxing or resizing it with learned potentials"}, "ground_state": {"method": "r²SCAN", "program": "our DFT code", "energy_above_hull_meV_per_atom": 0, "magnetic_order": "none"}, "notes_on_the_results": {"notes": ["The rest of the states lies in shells that aren't named, such as most elements' outer s, or in no orbital, as between the atoms. At the conduction-band bottom it is so large that the named shells are a poor description. Most metals' empty p shells aren't projected on, so their neighbours' counts and shares take in part of that weight."]}, "run_times": {"this_property": ["Our DFT code, r²SCAN single point with density of states (12 atoms, 80 k-points, 891-point k-mesh for the density of states): 8 s on 16 vCPUs (AMD EPYC)."]}}